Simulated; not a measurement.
{"material": "Fm-3m PbS(100) on Fm-3m MgO(100)", "family": "junctions of semiconductors and insulators", "design": {"substrate": "MgO", "film": "PbS", "fit": 1}, "method": "One abrupt interface between two stoichiometric slabs in vacuum, at 0 K, with the film strained to the substrate. Indices are on the axes of each space group's standard setting. Each crystal was relaxed beforehand in r²SCAN+rVV10 in VASP. The learned potential PET-MAD ranked its faces and endings, and with D3 chose the arrangement, and but for magnetic metals and some other magnets set the film's thinning and inner displacements and each slab's far face, which DFT holds as they are. r²SCAN+rVV10 in our DFT code (PAW, 480 eV, dipole correction) relaxed up to 6 Å on each side of the interface, and the same atoms of each slab alone, for up to three pairs of endings. The values are those of the pair with the highest work of separation less the cost of its two cuts, which is the potential's less what the bare slabs gain in DFT. Band edges are those of the unstrained bulk crystals in HSE06, plus any spin–orbit shift, lined up by the atoms' potentials in each slab's middle, and followed to the interface along any field there. The spin–orbit shifts of PbS are HSE06's own, on that build. They're how far the whole zone's edges move, against the mean potential, when the coupling is turned on.", "check_against_measurements": {"summary": "The valence offsets were compared with published measurements on 103 pairs, whatever face was measured, and the conduction offsets on 40, many of them derived from measured gaps. They were 0.91 and 0.93 eV off (root mean square). Half of the valence offsets were within 0.38 eV, but 19 missed by over 1 eV, and the worst by 3.9 eV. Sorted afterwards, those with a face that is said to be made neutral by a partly filled plane, or with a warning of a field, did no better than predicting no change, and those with a gap of over 6 eV were about 1.2 eV off. The work and the dipole are unchecked. About a fifth of the library was added after this comparison: most of its magnets, ordered alloys and semimetals, every crystal of over 24 atoms, and those with Pr, Nd or a noble gas.", "properties": {"valence offset": {"bar": "missed, with a mean error in a change of 0.92 eV, against a bar of 0.35 and 1.76 for predicting no change", "least_change_taken_as_resolved": "0.95 eV"}, "conduction offset": {"bar": "missed, with a mean error in a change of 0.70 eV, against a bar of 0.35 and 1.42 for predicting no change", "least_change_taken_as_resolved": "0.95 eV"}}}, "known_limit": "Our DFT code often warns that a k-mesh, which is shifted off Γ, lacks the crystal's symmetry. For 107 bulk crystals with that warning, the HSE06 gaps were within 0.1 eV of VASP's. Its effect on the slabs is untested.", "warnings": ["Nothing tests how far the two crystals would react in time, or whether this interface could be grown. Other faces, endings or oxygen contents can give very different values."], "caution": "Some of these results are doubtful; see the notes after them.", "substrate": {"formula": "MgO", "space_group": "Fm-3m", "lattice_lengths_A": [4.185, 4.185, 4.185], "face": "(100)", "cells_in_the_ending": 1, "outer_planes_before_relaxing": "MgO, MgO at 2.1 Å", "on_the_relaxed_bare_face": "each element's outermost atom lies at a depth of 0.0 Å for O and 0.0 Å for Mg", "hse06_gap_eV": 6.69, "r2scan_rvv10_gap_without_spin_orbit_coupling_eV": 5.78, "spin_orbit_coupling_included": false, "bare_ionisation_energy_eV": 6.32, "bare_electron_affinity_eV": -0.37}, "film": {"formula": "PbS", "space_group": "Fm-3m", "lattice_lengths_A": [5.944, 5.944, 5.944], "face": "(100)", "cells_in_the_ending": 1, "outer_planes_before_relaxing": "PbS, PbS at 3.0 Å", "on_the_relaxed_bare_face": "each element's outermost atom lies at a depth of 0.0 Å for Pb and 0.1 Å for S", "note": "The lattice lengths are the unstrained crystal's, and the bare levels the strained film's.", "hse06_gap_eV": 0.3, "r2scan_rvv10_gap_without_spin_orbit_coupling_eV": 0.59, "spin_orbit_coupling_included": true, "bare_ionisation_energy_eV": 4.37, "bare_electron_affinity_eV": 4.07}, "fit": "1 cell of PbS(100) on 2 of MgO(100), with [01-1] along [001], in 17.5 Å² and 52 atoms; the film is strained by −0.4% and −0.4% in the plane and +0.4% along its normal", "values": {"valence_offset_eV": 1.75, "conduction_offset_eV": -4.64, "work_of_separation_J_per_m2": 0.51, "shortest_distance_across_A": 2.97, "interface_dipole_eV": -0.2, "alignment": "straddling (type I), with the lower conduction edge in PbS and the higher valence edge in PbS"}, "standard_errors": {}, "definitions": {"valence_offset_eV": "The film's valence edge less the substrate's.", "conduction_offset_eV": "The film's conduction edge less the substrate's.", "work_of_separation_J_per_m2": "The energy to part the interface into two relaxed slabs, with the film still strained.", "shortest_distance_across_A": "The shortest distance between an atom of the substrate and one of the film.", "interface_dipole_eV": "How far joining raises the film's levels against the substrate's, from where a common vacuum level puts them."}, "search": ["the learned potential PET-MAD, with D3's dispersion, relaxed 32 placings, and has a work of separation of 0.66 J/m² for this one", "MgO ends, before relaxing and in one cell of its face, in MgO, MgO at 2.1 Å", "PbS ends, before relaxing and in one cell of its face, in PbS, PbS at 3.0 Å"], "other_endings": [], "bonding": "shortest distance across 2.97 Å (S–Mg, the film's atom first); contacts within 1.17 times their covalent radii and 0.7 Å of both atoms' shortest: Pb–Mg 5.7 per nm² at 3.10 Å", "structure": {"cell_A": [[2.959, 2.959, 0.0], [-2.959, 2.959, 0.0], [0.0, 0.0, 53.76]], "symbols": "Mg O Mg O Mg O Mg O Mg O Mg O Mg O Mg O Mg O Mg O Mg O Mg O Mg O Mg O Mg O Mg O Mg O Mg O Pb S Pb S Pb S Pb S Pb S Pb S Pb S Pb S", "substrate_atoms": 36, "positions_from_the_learned_potential_A": [[2.96, 2.96, 6.64], [1.48, 1.48, 6.62], [1.48, 1.48, 8.72], [2.96, 2.96, 8.74], [2.96, 2.96, 10.82], [1.48, 1.48, 10.84], [1.48, 1.48, 12.92], [0.0, 2.96, 12.92], [0.0, 0.0, 15.01], [1.48, 1.48, 15.01], [1.48, 1.48, 17.1], [-0.0, 2.96, 17.1], [-2.96, 2.96, 19.21], [-1.48, 4.44, 19.18], [-1.48, 4.44, 21.31], [-2.96, 2.96, 21.28], [-0.0, 5.92, 23.52], [-1.48, 4.43, 23.38], [-0.0, 2.96, 6.64], [1.48, 4.44, 6.62], [1.48, 4.44, 8.72], [-0.0, 2.96, 8.74], [-0.0, 2.96, 10.82], [1.48, 4.44, 10.84], [-1.48, 1.48, 12.92], [-2.96, 2.96, 12.92], [-0.0, 2.96, 15.01], [-1.48, 1.48, 15.01], [1.48, 4.44, 17.1], [2.96, 2.96, 17.1], [0.0, 2.96, 19.2], [-1.48, 1.48, 19.18], [-1.48, 1.48, 21.31], [0.0, 2.96, 21.26], [0.01, 2.96, 23.31], [-1.47, 1.48, 23.39], [2.77, 2.83, 47.14], [-0.18, 2.83, 47.09], [-0.18, 2.84, 44.31], [2.78, 2.83, 44.36], [2.77, 2.84, 41.2], [-0.18, 2.84, 41.2], [-0.18, 2.84, 38.22], [2.77, 2.84, 38.22], [2.77, 2.84, 35.24], [-0.18, 2.84, 35.24], [-0.18, 2.84, 32.26], [2.77, 2.84, 32.26], [2.79, 2.84, 29.21], [-0.16, 2.84, 29.1], [-0.24, 2.79, 26.37], [2.86, 2.88, 26.37]], "relaxed_positions_A": [[2.96, 2.96, 6.64], [1.48, 1.48, 6.62], [1.48, 1.48, 8.72], [2.96, 2.96, 8.74], [2.96, 2.96, 10.82], [1.48, 1.48, 10.84], [1.48, 1.48, 12.92], [0.0, 2.96, 12.92], [0.0, 0.0, 15.01], [1.48, 1.48, 15.01], [1.48, 1.48, 17.1], [0.0, 2.96, 17.1], [-2.96, 2.96, 19.21], [-1.48, 4.44, 19.2], [-1.48, 4.44, 21.31], [-2.96, 2.96, 21.31], [-0.0, 5.92, 23.49], [-1.48, 4.43, 23.42], [-0.0, 2.96, 6.64], [1.48, 4.44, 6.62], [1.48, 4.44, 8.72], [-0.0, 2.96, 8.74], [-0.0, 2.96, 10.82], [1.48, 4.44, 10.84], [-1.48, 1.48, 12.92], [-2.96, 2.96, 12.92], [0.0, 2.96, 15.01], [-1.48, 1.48, 15.01], [1.48, 4.44, 17.1], [2.96, 2.96, 17.1], [0.0, 2.96, 19.2], [-1.48, 1.48, 19.2], [-1.48, 1.48, 21.31], [0.0, 2.96, 21.29], [0.01, 2.97, 23.32], [-1.47, 1.49, 23.44], [2.77, 2.83, 47.18], [-0.18, 2.82, 47.13], [-0.18, 2.83, 44.35], [2.78, 2.82, 44.4], [2.78, 2.83, 41.24], [-0.18, 2.83, 41.24], [-0.18, 2.83, 38.26], [2.78, 2.83, 38.26], [2.78, 2.83, 35.28], [-0.18, 2.83, 35.28], [-0.18, 2.83, 32.3], [2.78, 2.83, 32.3], [2.74, 2.8, 29.23], [-0.21, 2.81, 29.17], [-0.33, 2.72, 26.39], [2.79, 2.83, 26.45]], "largest_force_eV_per_A": 0.057}, "notes_on_the_results": {"warnings": ["Spin–orbit coupling may close or invert PbS's gap, so its edges may be out by a few tenths of an eV.", "The comparison with measurements had no search of the whole zone, and took every spin–orbit shift from r²SCAN, so it doesn't test how the edges of PbS are found here."]}, "run_times": ["structure search with the learned potential PET-MAD and D3 (52 atoms): 103 s on 16 vCPUs (AMD EPYC).", "r²SCAN+rVV10 potentials and edges of a bulk crystal in our DFT code, 2 runs (2 atoms): 5 to 6 s each on 16 vCPUs (AMD EPYC, Intel Xeon).", "HSE06 band edges of a bulk crystal in our DFT code, 2 runs (2 atoms): 4 to 8 s each on 16 vCPUs (AMD EPYC).", "r²SCAN+rVV10 relaxation of a slab in our DFT code, 3 runs (16 to 52 atoms): 16 to 115 s each on 16 vCPUs (AMD EPYC).", "r²SCAN+rVV10 single point of a slab in our DFT code, 3 runs (16 to 52 atoms): 12 to 39 s each on 16 vCPUs (AMD EPYC, Intel Xeon).", "HSE06 band edges of MgO, at listed points and over the zone, in our DFT code (2 atoms): 10 s on 16 vCPUs (Intel Xeon).", "HSE06 band edges of PbS, at listed points and over the zone, in our DFT code (2 atoms): 9 s on 16 vCPUs (AMD EPYC).", "HSE06 band edges of PbS over the zone, without and with spin–orbit coupling, each started from r²SCAN, in our DFT code (2 atoms): 54 s on 16 vCPUs (Intel Xeon)."]}